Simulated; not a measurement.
{"series": "Ordered monolayers: R = 1H,1H,2H,2H-perfluorodecyl; bare hexagonal La₂O₃(0001); 3.74 molecules per nm²", "what_changes": "the head", "about": "These values are gathered from the members' own records, and the series may have further members that aren't given here. A pair of members is compared in the methods that have both. The methods disagree on it if two put it in opposite orders, each by more than any stated margin, and it's otherwise too close to tell if one is within that margin. Signs are counted likewise. A percentage is null where the mean size is within the margin. Agreement between methods doesn't show that they're right.", "quantities": [{"quantity": "the energy of the equation, per molecule, in eV", "methods_and_checks": ["Plane-wave PAW DFT in VASP 6.6.1, at 0 K with no vibrations. rev-vdW-DF2 relaxed the structures, and r²SCAN+rVV10, optB88-vdW and BEEF-vdW are single points on those. These calculations missed our marks against measured monolayers, as their changes of work function are off by 69 to 87%, mostly too negative, and their energies are unchecked. A second, harder search of 55 random layers found a packing over 0.1 eV lower for 3 of them, by up to 0.3 eV (16%). It moved their changes of work function, which depend strongly on the packing, by about 0.14 eV (12%) on average, and by up to 1.6 eV."], "members": [{"member": "R–COOH → RCOO* + H*", "note": "One of the face's O has moved by 2.5 Å under the layer, and the values include that change of the face.", "rev-vdW-DF2": -2.62, "r²SCAN+rVV10": -2.97, "optB88-vdW": -3.22, "BEEF-vdW": -2.67}, {"member": "R–NH₂ → RNH₂*", "rev-vdW-DF2": -1.33, "r²SCAN+rVV10": -1.57, "optB88-vdW": -1.91, "BEEF-vdW": -1.38}, {"member": "R–OH → RO* + H*", "note": "One of the face's O has moved by 2.5 Å under the layer, and the values include that change of the face.", "rev-vdW-DF2": -1.81, "r²SCAN+rVV10": -2.21, "optB88-vdW": -2.43, "BEEF-vdW": -1.77}, {"member": "R–PO(OH)₂ → RPO₃H* + H*", "note": "Protons moved as it relaxed. In each cell the molecules have given 4 to the face, where by the equation they give 2. The values are of the relaxed structure. One of the face's La has moved by 1.4 Å under the layer, and the values include that change of the face.", "rev-vdW-DF2": -4.06, "r²SCAN+rVV10": -4.62, "optB88-vdW": -4.67, "BEEF-vdW": -3.68}, {"member": "R–SH → RS* + H*", "note": "One of the face's O has moved by 2.4 Å under the layer, and the values include that change of the face.", "rev-vdW-DF2": -1.9, "r²SCAN+rVV10": -2.34, "optB88-vdW": -2.47, "BEEF-vdW": -1.81}, {"member": "R–SO₃H → RSO₃* + H*", "note": "One of the face's O has moved by 1.1 Å under the layer, and the values include that change of the face.", "rev-vdW-DF2": -3.23, "r²SCAN+rVV10": -3.72, "optB88-vdW": -3.89, "BEEF-vdW": -3.13}], "agreement": {"margin": 0.1, "all methods": {"on_each_member's_sign": {"agree": 6, "disagree": 0}, "on_each_pair's_order": {"agree": 14, "disagree": 0, "too_close_to_tell": 1}}, "r²SCAN+rVV10 against rev-vdW-DF2": {"on_each_member's_sign": {"agree": 6, "disagree": 0}, "on_each_pair's_order": {"agree": 14, "disagree": 0, "too_close_to_tell": 1}, "mean_difference": -0.413, "mean_absolute_difference_as_percent_of_the_mean_size": 16.6, "mean_absolute_difference_in_changes_between_members_as_percent_of_their_mean_size": 11.1}, "optB88-vdW against rev-vdW-DF2": {"on_each_member's_sign": {"agree": 6, "disagree": 0}, "on_each_pair's_order": {"agree": 14, "disagree": 0, "too_close_to_tell": 1}, "mean_difference": -0.607, "mean_absolute_difference_as_percent_of_the_mean_size": 24.3, "mean_absolute_difference_in_changes_between_members_as_percent_of_their_mean_size": 3.1}, "BEEF-vdW against rev-vdW-DF2": {"on_each_member's_sign": {"agree": 6, "disagree": 0}, "on_each_pair's_order": {"agree": 14, "disagree": 0, "too_close_to_tell": 1}, "mean_difference": 0.085, "mean_absolute_difference_as_percent_of_the_mean_size": 4.7, "mean_absolute_difference_in_changes_between_members_as_percent_of_their_mean_size": 14.2}}}, {"quantity": "the change of work function, in eV", "methods_and_checks": ["Plane-wave PAW DFT in VASP 6.6.1, at 0 K with no vibrations. rev-vdW-DF2 relaxed the structures, and r²SCAN+rVV10, optB88-vdW and BEEF-vdW are single points on those. These calculations missed our marks against measured monolayers, as their changes of work function are off by 69 to 87%, mostly too negative, and their energies are unchecked. A second, harder search of 55 random layers found a packing over 0.1 eV lower for 3 of them, by up to 0.3 eV (16%). It moved their changes of work function, which depend strongly on the packing, by about 0.14 eV (12%) on average, and by up to 1.6 eV."], "members": [{"member": "R–COOH → RCOO* + H*", "note": "One of the face's O has moved by 2.5 Å under the layer, and the values include that change of the face.", "rev-vdW-DF2": 1.41, "r²SCAN+rVV10": 1.5, "optB88-vdW": 1.43, "BEEF-vdW": 1.55}, {"member": "R–NH₂ → RNH₂*", "rev-vdW-DF2": -0.36, "r²SCAN+rVV10": -0.33, "optB88-vdW": -0.36, "BEEF-vdW": -0.33}, {"member": "R–OH → RO* + H*", "note": "One of the face's O has moved by 2.5 Å under the layer, and the values include that change of the face.", "rev-vdW-DF2": 0.58, "r²SCAN+rVV10": 0.68, "optB88-vdW": 0.6, "BEEF-vdW": 0.71}, {"member": "R–PO(OH)₂ → RPO₃H* + H*", "note": "Protons moved as it relaxed. In each cell the molecules have given 4 to the face, where by the equation they give 2. The values are of the relaxed structure. One of the face's La has moved by 1.4 Å under the layer, and the values include that change of the face.", "rev-vdW-DF2": 1.83, "r²SCAN+rVV10": 1.96, "optB88-vdW": 1.85, "BEEF-vdW": 1.99}, {"member": "R–SH → RS* + H*", "note": "One of the face's O has moved by 2.4 Å under the layer, and the values include that change of the face.", "rev-vdW-DF2": 1.31, "r²SCAN+rVV10": 1.38, "optB88-vdW": 1.34, "BEEF-vdW": 1.44}, {"member": "R–SO₃H → RSO₃* + H*", "note": "One of the face's O has moved by 1.1 Å under the layer, and the values include that change of the face.", "rev-vdW-DF2": 1.12, "r²SCAN+rVV10": 1.22, "optB88-vdW": 1.14, "BEEF-vdW": 1.28}], "agreement": {"margin": 0.3, "all methods": {"on_each_member's_sign": {"agree": 6, "disagree": 0}, "on_each_pair's_order": {"agree": 12, "disagree": 0, "too_close_to_tell": 3}}, "r²SCAN+rVV10 against rev-vdW-DF2": {"on_each_member's_sign": {"agree": 6, "disagree": 0}, "on_each_pair's_order": {"agree": 12, "disagree": 0, "too_close_to_tell": 3}, "mean_difference": 0.0867, "mean_absolute_difference_as_percent_of_the_mean_size": 7.9, "mean_absolute_difference_in_changes_between_members_as_percent_of_their_mean_size": 4.4}, "optB88-vdW against rev-vdW-DF2": {"on_each_member's_sign": {"agree": 6, "disagree": 0}, "on_each_pair's_order": {"agree": 12, "disagree": 0, "too_close_to_tell": 3}, "mean_difference": 0.0183, "mean_absolute_difference_as_percent_of_the_mean_size": 1.7, "mean_absolute_difference_in_changes_between_members_as_percent_of_their_mean_size": 1.1}, "BEEF-vdW against rev-vdW-DF2": {"on_each_member's_sign": {"agree": 6, "disagree": 0}, "on_each_pair's_order": {"agree": 12, "disagree": 0, "too_close_to_tell": 3}, "mean_difference": 0.125, "mean_absolute_difference_as_percent_of_the_mean_size": 11.3, "mean_absolute_difference_in_changes_between_members_as_percent_of_their_mean_size": 5.5}}}]}